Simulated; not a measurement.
{"formula": "FeNiPt4", "space_group": "Cmmm", "property": "magnetic ground state among collinear orders", "method": {"name": "r²SCAN", "program": "dft", "known_error": "On metals of V to Ni other than oxides and halides in our tests, it told rightly whether a magnet has a net moment or is an antiferromagnet in 82 of 96, made strong magnets' net moments 14% too large on average, and gave moments to 13 of 22 that have no magnetic order. Its competing phases and elements may have used one too. Put on one zero, their energies agreed within 0.13 meV per atom in nine of ten, but about one magnetic run in fifty ended in another state."}, "notes": ["The moments are spins alone, and a site's is that within a sphere whose radius is about 0.4 of its atom's shortest bond.", "A label such as Pt1 counts that element's sites, in the structure's order.", "The values with spin–orbit coupling rest on a further run, with no atom moved and the spins started along c. All the others leave it out.", "Moments that are too large can reverse the polarisation's sign, as they do in iron.", "In our tests r²SCAN made most magnetic metals' net moments too large, a few by over half. A weak moment can be several times too large, and even a large one may not be real."], "caution": "Some of these results are doubtful; see the notes after them.", "structure": {"cell": {"a": 3.874, "b": 11.269, "c": 3.879}, "sites": [["Fe", "2a", 0, 0, 0], ["Ni", "2c", 0.5, 0, 0.5], ["Pt", "4i", 0, 0.3448, 0], ["Pt", "4j", 0, 0.1581, 0.5]], "relaxed_in": "r²SCAN", "starting_structure": "a guess, made by putting other elements into another crystal's structure, and relaxing or resizing it with learned potentials"}, "values": {"magnetic_order": "ferromagnetic", "kind_of_order_is_decided_in_this_method": true, "net_moment_μB_per_formula_unit": 5.73, "magnetisation_T": 0.79, "site_moments_μB": {"Fe": 3.46, "Ni": 1.04, "Pt1": 0.35, "Pt2": 0.37}, "spin_polarisation_at_fermi_level_percent": -33, "with_spin_orbit": {"sizes_of_spin_moments_μB": {"Fe": 3.46, "Ni": 1.05, "Pt": 0.37}, "net_spin_moment_μB_per_formula_unit": 5.79}, "without_it_on_the_same_k_points": {"sizes_of_spin_moments_μB": {"Fe": 3.48, "Ni": 1.07, "Pt": 0.4}, "net_spin_moment_μB_per_formula_unit": 5.95}, "list_of_orders": [{"order": "parallel spins", "energy_meV_per_magnetic_atom": 0}, {"order": "spins opposed in none of the Fe–Fe pairs at 3.88 Å and half at 5.95 Å", "energy_meV_per_magnetic_atom": 8.4}, {"order": "spins opposed in none of the Fe–Fe pairs at 3.88 Å and all at 5.95 Å", "energy_meV_per_magnetic_atom": 21}, {"order": "spins opposed in half of the Fe–Fe pairs at 3.88 Å and all at 5.95 Å", "energy_meV_per_magnetic_atom": 85}, {"order": "spins opposed in all of the Fe–Fe pairs at 3.88 Å and half at 5.95 Å", "energy_meV_per_magnetic_atom": 150}]}, "ground_state": {"method": "r²SCAN", "program": "dft", "energy_above_hull_meV_per_atom": 0}, "notes_on_the_results": {"notes": ["By their coarse meshes of k-points, the list's energies can be several meV off.", "The polarisation is averaged over about 0.1 eV, and is negative since it favours the minority spin.", "This is the lowest state found from nine collinear starts. The list's distances and energies, per Fe or Ni atom, are from rougher runs with fewer k-points, on the structure relaxed from parallel spins. With the two compared states relaxed and with the full k-points, the best other state of short period lies 24 meV per Fe or Ni atom higher. An order that turns over less often, as with two layers up and two down, lies closer to parallel spins, at +11.0 meV per Fe or Ni atom with the full k-points, but isn't counted as the best other state. The list leaves out further states, from +95 up."]}}